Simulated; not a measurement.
{"formula": "MnFeGe", "space_group": "Pnma", "property": "plasma frequency and Fermi velocity", "method": {"name": "r²SCAN", "program": "The DFT code and BoltzTraP2 26.3.1", "known_error": "In our tests on 28 metals, its plasma frequencies missed the measured ones by 13% in the median and were mostly too high, most of all in the magnets Fe and FeSn, at 1.7 and 2.6 times the measured."}, "notes": ["BoltzTraP2 interpolated the bands from 1470 irreducible k-points. The sums over the Fermi surface are at 300 K, without spin–orbit coupling. The plasma frequency is Drude's, unscreened. All electrons are taken to have one mean free path λ, which isn't calculated. Correlations that make electrons heavier are left out.", "These are the figures of the magnetic order that is given, and can change much with that order.", "The remaining notes are on the crystal's structure and ground state.", "r²SCAN can give a metal moments that are too large, or that the real one lacks, and can choose the wrong order.", "r²SCAN's large moments on Mn made several metals' volumes over 5% too large in our tests."], "structure": {"cell": {"a": 6.561, "b": 3.181, "c": 7.658}, "sites": [["Mn", "4c", 0.057, 0.25, 0.1693], ["Fe", "4c", 0.1222, 0.25, 0.5738], ["Ge", "4c", 0.2449, 0.25, 0.8721]], "relaxed_in": "r²SCAN", "starting_structure": "a guess, made by putting other elements into another crystal's structure, and relaxing or resizing it with learned potentials"}, "values": {"plasma_frequency_eV": 3.79, "rms_fermi_velocity_1e5_m_per_s": 4.96, "resistivity_times_mean_free_path_1e-16_ohm_m2": 19.1, "lowest_plasma_frequency_eV": 3.44, "highest_plasma_frequency_eV": 4.02, "resistivity_times_mean_free_path_along_best_axis_1e-16_ohm_m2": 17.0, "resistivity_times_mean_free_path_along_worst_axis_1e-16_ohm_m2": 23.6, "spin_polarisation_of_current_percent": 61}, "ground_state": {"method": "r²SCAN", "program": "dft", "energy_above_hull_meV_per_atom": 0, "magnetic_order": "ferromagnetic"}, "notes_on_the_results": {"notes": ["The plasma frequency is 4.02 eV along c, 3.89 along b and 3.44 along a, with a root mean square of 3.79.", "The resistivity times λ is 17.0 × 10⁻¹⁶ Ω m² along b, 18.1 along c and 23.6 along a, with a harmonic mean of 19.1.", "The mean plasma frequency is 3.41 eV for the majority spin and 1.67 eV for the minority spin, which add in squares. In these sums the two spins have 0.14 and 0.16 states per eV and atom, with root-mean-square velocities of 6.57 and 2.97 × 10⁵ m/s. With one relaxation time, the current's spin polarisation is 61%, in favour of the majority spin."]}, "run_times": {"this_property": ["r²SCAN single point with band energies, 11 runs (12 atoms, 600 k-points, spin-polarised): from 33 s (bands at 287 k-points) to 44 s (bands at 367 k-points) on 16 vCPUs (AMD EPYC), summing to 7.0 min.", "BoltzTraP2, band interpolation and Boltzmann transport, 4 runs (12 atoms, 16 bands): from 12 s (96 irreducible k-points) to 25 s (1,470 irreducible k-points) on 4 vCPUs (AMD EPYC), summing to 64 s.", "Together these used 1.9 vCPU-hours."]}}